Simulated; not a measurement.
{"material": "Fd-3m C(110) on C2/m BiSe₂(100)", "family": "junctions of semiconductors and insulators", "design": {"substrate": "BiSe2", "film": "C", "fit": 1}, "method": "One abrupt interface between two stoichiometric slabs in vacuum, at 0 K, with the film strained to the substrate. Indices are on the axes of each space group's standard setting. Each crystal was relaxed beforehand in r²SCAN+rVV10 in VASP. The learned potential PET-MAD ranked its faces and endings, and with D3 chose the arrangement, and but for magnetic metals and some other magnets set the film's thinning and inner displacements and each slab's far face, which DFT holds as they are. r²SCAN+rVV10 in our DFT code (PAW, 480 eV, dipole correction) relaxed up to 6 Å on each side of the interface, and the same atoms of each slab alone, for up to three pairs of endings. The values are those of the pair with the highest work of separation less the cost of its two cuts, which is the potential's less what the bare slabs gain in DFT. That pair's bare substrate is then looked up in a table, made once beforehand, of the slabs that this library's calculations relaxed for the same cut of that face. The lowest in the same cell and on the same k-mesh is taken, unless one on another mesh, or in a smaller cell that tiles this one, is clearly lower. Any with more paired anions is passed over. The table's slab is run as it stands, in this cell and on this k-mesh, and here it's 0.11 J/m² lower than the search's own. So the work of separation, the substrate's bare levels and the dipole are that slab's. The bare film is the search's own, and may not be its lowest. The field that carries the joined cell's band edges to the interface is still fitted with the search's own slab. Band edges are those of the unstrained bulk crystals in HSE06, plus any spin–orbit shift, lined up by the atoms' potentials in each slab's middle, and followed to the interface along any field there. The spin–orbit shifts of BiSe₂ are HSE06's own, on that build. They're how far the whole zone's edges move, against the mean potential, when the coupling is turned on.", "check_against_measurements": {"summary": "The valence offsets were compared with published measurements on 103 pairs, whatever face was measured, and the conduction offsets on 40, many of them derived from measured gaps. They were 0.91 and 0.93 eV off (root mean square). Half of the valence offsets were within 0.38 eV, but 19 missed by over 1 eV, and the worst by 3.9 eV. Sorted afterwards, those with a face that is said to be made neutral by a partly filled plane, or with a warning of a field, did no better than predicting no change, and those with a gap of over 6 eV were about 1.2 eV off. The work and the dipole are unchecked. About a fifth of the library was added after this comparison: most of its magnets, ordered alloys and semimetals, every crystal of over 24 atoms, and those with Pr, Nd or a noble gas.", "properties": {"valence offset": {"bar": "missed, with a mean error in a change of 0.92 eV, against a bar of 0.35 and 1.76 for predicting no change", "least_change_taken_as_resolved": "0.95 eV"}, "conduction offset": {"bar": "missed, with a mean error in a change of 0.70 eV, against a bar of 0.35 and 1.42 for predicting no change", "least_change_taken_as_resolved": "0.95 eV"}}}, "known_limit": "Our DFT code often warns that a k-mesh, which is shifted off Γ, lacks the crystal's symmetry. For 107 bulk crystals with that warning, the HSE06 gaps were within 0.1 eV of VASP's. Its effect on the slabs is untested.", "warnings": ["Nothing tests how far the two crystals would react in time, or whether this interface could be grown. Other faces, endings or oxygen contents can give very different values."], "caution": "Some of these results are doubtful; see the notes after them.", "substrate": {"formula": "BiSe2", "space_group": "C2/m", "lattice_lengths_A": [16.756, 4.162, 12.138], "face": "(100)", "cells_in_the_ending": 1, "outer_planes_before_relaxing": "BiSe, Se at 0.7 Å, Bi at 1.3 Å, Se at 1.7 Å", "on_the_relaxed_bare_face": "each element's outermost atom lies at a depth of 0.0 Å for Bi and 0.0 Å for Se", "hse06_gap_eV": 0.7, "r2scan_rvv10_gap_without_spin_orbit_coupling_eV": 1.05, "spin_orbit_coupling_included": true, "bare_ionisation_energy_eV": null, "bare_electron_affinity_eV": null}, "film": {"formula": "C", "space_group": "Fd-3m", "lattice_lengths_A": [3.559, 3.559, 3.559], "face": "(110)", "cells_in_the_ending": 1, "outer_planes_before_relaxing": "C₂, C₂ at 1.3 Å, C₂ at 2.5 Å", "note": "The lattice lengths are the unstrained crystal's, and the bare levels the strained film's.", "hse06_gap_eV": 5.3, "r2scan_rvv10_gap_without_spin_orbit_coupling_eV": 4.34, "spin_orbit_coupling_included": false, "bare_ionisation_energy_eV": null, "bare_electron_affinity_eV": null}, "fit": "6 cells of C(110) on 1 of BiSe₂(100), with [1-1-2] along [010], in 50.5 Å² and 192 atoms; the film is strained by −1.5% and −4.5% in the plane and +0.5% along its normal", "values": {"valence_offset_eV": -1.39, "conduction_offset_eV": 3.22, "work_of_separation_J_per_m2": null, "shortest_distance_across_A": 2.02, "interface_dipole_eV": null, "alignment": "straddling (type I), with the lower conduction edge in BiSe₂ and the higher valence edge in BiSe₂"}, "standard_errors": {}, "definitions": {"valence_offset_eV": "The film's valence edge less the substrate's.", "conduction_offset_eV": "The film's conduction edge less the substrate's.", "work_of_separation_J_per_m2": "The energy to part the interface into two relaxed slabs, with the film still strained.", "shortest_distance_across_A": "The shortest distance between an atom of the substrate and one of the film.", "interface_dipole_eV": "How far joining raises the film's levels against the substrate's, from where a common vacuum level puts them."}, "search": ["BiSe₂ ends, before relaxing and in one cell of its face, in BiSe, Se at 0.7 Å, Bi at 1.3 Å, Se at 1.7 Å", "C ends, before relaxing and in one cell of its face, in C₂, C₂ at 1.3 Å, C₂ at 2.5 Å", "the far face of C, away from the interface, is capped with hydrogen, which the count of atoms includes"], "other_endings": [], "bonding": "shortest distance across 2.02 Å (C–Se, the film's atom first); contacts within 1.17 times their covalent radii and 0.7 Å of both atoms' shortest: C–Se 7.9 per nm² at 2.02–2.08 Å, C–Bi 11.9 per nm² at 2.33–2.49 Å", "structure": {"cell_A": [[4.162, 0.0, 0.0], [0.0, 12.138, 0.0], [0.0, 0.0, 56.0]], "symbols": "Se Bi Se Bi Se Se Se Se Bi Se Bi Se Se Bi Se Bi Se Se Se Se Bi Se Bi Se Se Bi Se Bi Se Se Se Se Bi Se Bi Se Se Bi Se Bi Se Se Se Se Bi Se Bi Se C C C C C C C C C C C C C C C C C C C C C C H H C C C C C C C C C C C C C C C C C C C C C C H H C C C C C C C C C C C C C C C C C C C C C C H H C C C C C C C C C C C C C C C C C C C C C C H H C C C C C C C C C C C C C C C C C C C C C C H H C C C C C C C C C C C C C C C C C C C C C C H H", "substrate_atoms": 48, "positions_from_the_learned_potential_A": [[0.02, 0.5, 7.41], [1.55, 4.27, 8.14], [2.45, 6.6, 8.62], [2.11, 12.07, 9.2], [0.02, 9.94, 9.37], [3.59, 4.07, 10.02], [0.01, 1.92, 11.01], [0.01, 8.91, 11.52], [2.1, 6.9, 11.9], [2.04, 11.71, 12.6], [2.08, 2.25, 13.14], [0.0, 5.17, 13.29], [2.08, 8.13, 14.37], [4.16, 11.06, 14.52], [0.0, 1.59, 15.09], [0.0, 6.49, 15.68], [2.08, 4.43, 16.02], [2.08, 11.27, 16.67], [2.08, 9.09, 17.64], [2.08, 3.79, 18.29], [0.0, 1.73, 18.63], [4.16, 6.63, 19.22], [0.0, 9.29, 19.79], [2.08, 0.08, 19.94], [0.0, 3.04, 21.02], [2.08, 5.97, 21.17], [2.08, 8.64, 21.75], [2.08, 1.4, 22.33], [4.16, 11.47, 22.67], [0.0, 6.18, 23.33], [4.16, 4.0, 24.29], [0.0, 10.84, 24.95], [2.08, 8.78, 25.29], [2.08, 1.54, 25.88], [2.08, 4.2, 26.45], [0.0, 7.13, 26.6], [2.08, 10.09, 27.68], [4.16, 0.88, 27.83], [4.14, 3.57, 28.37], [0.13, 8.45, 28.95], [2.01, 6.46, 29.78], [2.02, 1.12, 30.0], [1.82, 11.09, 30.96], [2.63, 7.94, 31.55], [0.73, 6.55, 33.26], [3.33, 9.89, 33.57], [0.63, 0.51, 33.21], [3.21, 3.73, 33.56], [0.53, 8.2, 47.69], [3.31, 7.68, 47.69], [2.62, 8.19, 46.45], [2.61, 9.71, 46.45], [0.54, 8.19, 45.18], [3.31, 7.68, 45.18], [2.62, 8.19, 43.92], [2.61, 9.71, 43.92], [0.54, 8.19, 42.66], [3.31, 7.68, 42.66], [2.62, 8.19, 41.39], [2.61, 9.71, 41.39], [0.54, 8.19, 40.13], [3.31, 7.68, 40.13], [2.62, 8.19, 38.87], [2.61, 9.71, 38.87], [0.54, 8.19, 37.61], [3.31, 7.69, 37.61], [2.6, 8.22, 36.34], [2.61, 9.72, 36.33], [0.54, 8.14, 35.1], [3.36, 7.64, 35.22], [1.04, 7.86, 48.59], [2.81, 8.02, 48.59], [1.92, 10.22, 47.69], [0.54, 9.7, 47.69], [4.01, 10.22, 46.45], [4.0, 11.73, 46.45], [1.92, 10.21, 45.18], [0.53, 9.71, 45.18], [4.01, 10.21, 43.92], [4.0, 11.73, 43.92], [1.92, 10.21, 42.66], [0.53, 9.71, 42.66], [4.01, 10.21, 41.39], [4.0, 11.73, 41.39], [1.92, 10.21, 40.13], [0.53, 9.71, 40.13], [4.01, 10.21, 38.87], [4.0, 11.73, 38.87], [1.93, 10.23, 37.6], [0.54, 9.71, 37.6], [4.02, 10.21, 36.31], [4.01, 11.72, 36.32], [1.93, 10.27, 35.03], [0.55, 9.62, 35.04], [2.42, 9.88, 48.59], [0.04, 10.05, 48.59], [0.53, 2.13, 47.69], [3.31, 1.61, 47.69], [2.62, 2.12, 46.45], [2.61, 3.64, 46.45], [0.54, 2.12, 45.18], [3.31, 1.62, 45.18], [2.62, 2.12, 43.92], [2.61, 3.64, 43.92], [0.54, 2.12, 42.66], [3.31, 1.61, 42.66], [2.62, 2.12, 41.39], [2.61, 3.64, 41.39], [0.54, 2.12, 40.13], [3.31, 1.61, 40.13], [2.62, 2.12, 38.87], [2.61, 3.64, 38.87], [0.54, 2.12, 37.61], [3.31, 1.62, 37.61], [2.6, 2.15, 36.34], [2.6, 3.64, 36.33], [0.53, 2.1, 35.12], [3.37, 1.58, 35.24], [1.04, 1.79, 48.59], [2.81, 1.95, 48.59], [3.31, 0.11, 47.69], [1.93, 11.72, 47.69], [1.23, 0.1, 46.45], [1.23, 1.61, 46.45], [3.31, 0.1, 45.18], [1.92, 11.73, 45.18], [1.23, 0.1, 43.92], [1.23, 1.61, 43.92], [3.31, 0.1, 42.66], [1.92, 11.73, 42.66], [1.23, 0.1, 41.39], [1.23, 1.61, 41.39], [3.31, 0.1, 40.13], [1.92, 11.73, 40.13], [1.23, 0.1, 38.87], [1.23, 1.61, 38.87], [3.32, 0.1, 37.6], [1.92, 11.74, 37.6], [1.23, 0.1, 36.33], [1.24, 1.61, 36.35], [3.27, 0.17, 35.09], [1.91, 11.76, 35.05], [3.81, 11.9, 48.59], [1.43, 12.07, 48.59], [1.92, 4.16, 47.69], [0.54, 3.63, 47.69], [4.01, 4.15, 46.45], [4.0, 5.66, 46.45], [1.92, 4.14, 45.18], [0.53, 3.64, 45.18], [4.01, 4.15, 43.92], [4.0, 5.66, 43.92], [1.92, 4.15, 42.66], [0.53, 3.64, 42.66], [4.01, 4.15, 41.39], [4.0, 5.66, 41.39], [1.92, 4.15, 40.13], [0.53, 3.64, 40.13], [4.01, 4.15, 38.87], [4.0, 5.66, 38.87], [1.92, 4.15, 37.6], [0.53, 3.63, 37.6], [4.0, 4.15, 36.31], [4.01, 5.66, 36.33], [1.91, 4.2, 35.04], [0.52, 3.57, 35.04], [2.42, 3.81, 48.59], [0.04, 3.98, 48.59], [3.31, 6.18, 47.69], [1.93, 5.65, 47.69], [1.23, 6.17, 46.45], [1.23, 7.68, 46.45], [3.31, 6.17, 45.18], [1.92, 5.66, 45.18], [1.23, 6.17, 43.92], [1.23, 7.68, 43.92], [3.31, 6.17, 42.66], [1.92, 5.66, 42.66], [1.23, 6.17, 41.39], [1.23, 7.68, 41.39], [3.31, 6.17, 40.13], [1.92, 5.66, 40.13], [1.23, 6.17, 38.87], [1.23, 7.68, 38.87], [3.31, 6.17, 37.6], [1.92, 5.66, 37.61], [1.23, 6.16, 36.34], [1.24, 7.67, 36.35], [3.27, 6.24, 35.1], [1.92, 5.68, 35.09], [3.81, 5.83, 48.59], [1.43, 6.0, 48.59]], "relaxed_positions_A": [[0.02, 0.5, 7.41], [1.55, 4.27, 8.14], [2.45, 6.6, 8.62], [2.11, 12.07, 9.2], [0.02, 9.94, 9.37], [3.59, 4.07, 10.02], [0.01, 1.92, 11.01], [0.01, 8.91, 11.52], [2.1, 6.9, 11.9], [2.04, 11.71, 12.6], [2.08, 2.25, 13.14], [0.0, 5.17, 13.29], [2.08, 8.13, 14.37], [4.16, 11.06, 14.52], [0.0, 1.59, 15.09], [0.0, 6.49, 15.68], [2.08, 4.43, 16.02], [2.08, 11.27, 16.67], [2.08, 9.09, 17.64], [2.08, 3.79, 18.29], [0.0, 1.73, 18.63], [4.16, 6.63, 19.22], [0.0, 9.29, 19.79], [2.08, 0.08, 19.94], [0.0, 3.04, 21.02], [2.08, 5.97, 21.17], [2.08, 8.64, 21.75], [2.08, 1.4, 22.33], [4.16, 11.47, 22.67], [0.0, 6.18, 23.33], [4.16, 4.0, 24.29], [0.0, 10.84, 24.95], [2.08, 8.78, 25.29], [2.08, 1.54, 25.88], [2.08, 4.2, 26.45], [0.0, 7.13, 26.6], [2.08, 10.09, 27.68], [4.16, 0.88, 27.83], [4.15, 3.57, 28.38], [0.11, 8.47, 28.94], [1.98, 6.48, 29.76], [2.04, 1.15, 30.02], [2.05, 11.12, 30.95], [2.64, 7.82, 31.6], [0.78, 6.39, 33.31], [3.31, 9.66, 33.66], [0.71, 0.36, 33.29], [3.25, 3.55, 33.64], [0.57, 8.08, 47.76], [3.35, 7.56, 47.76], [2.66, 8.08, 46.52], [2.65, 9.59, 46.52], [0.58, 8.07, 45.25], [3.35, 7.57, 45.25], [2.66, 8.07, 43.99], [2.65, 9.59, 43.99], [0.58, 8.07, 42.73], [3.35, 7.57, 42.73], [2.66, 8.07, 41.46], [2.65, 9.59, 41.46], [0.58, 8.07, 40.2], [3.35, 7.57, 40.2], [2.66, 8.07, 38.93], [2.65, 9.59, 38.93], [0.58, 8.07, 37.67], [3.35, 7.57, 37.68], [2.64, 8.1, 36.41], [2.65, 9.6, 36.39], [0.6, 8.01, 35.17], [3.41, 7.52, 35.3], [1.08, 7.74, 48.66], [2.85, 7.9, 48.66], [1.96, 10.11, 47.76], [0.58, 9.58, 47.76], [4.05, 10.1, 46.52], [4.04, 11.61, 46.52], [1.97, 10.1, 45.25], [0.57, 9.59, 45.25], [4.05, 10.1, 43.99], [4.04, 11.61, 43.99], [1.97, 10.1, 42.73], [0.57, 9.59, 42.73], [4.05, 10.1, 41.46], [4.04, 11.61, 41.46], [1.97, 10.1, 40.2], [0.57, 9.59, 40.2], [4.05, 10.1, 38.93], [4.04, 11.61, 38.93], [1.97, 10.1, 37.66], [0.57, 9.59, 37.66], [4.06, 10.08, 36.37], [4.05, 11.6, 36.37], [1.96, 10.14, 35.09], [0.59, 9.49, 35.1], [2.47, 9.76, 48.66], [0.08, 9.93, 48.66], [0.57, 2.01, 47.76], [3.35, 1.49, 47.76], [2.66, 2.01, 46.52], [2.65, 3.52, 46.52], [0.58, 2.0, 45.25], [3.35, 1.5, 45.25], [2.66, 2.0, 43.99], [2.65, 3.52, 43.99], [0.58, 2.0, 42.73], [3.35, 1.5, 42.73], [2.66, 2.0, 41.46], [2.65, 3.52, 41.46], [0.58, 2.0, 40.2], [3.35, 1.5, 40.2], [2.66, 2.0, 38.93], [2.65, 3.52, 38.93], [0.58, 2.0, 37.67], [3.35, 1.5, 37.68], [2.64, 2.03, 36.41], [2.63, 3.53, 36.39], [0.58, 1.96, 35.19], [3.41, 1.46, 35.3], [1.08, 1.67, 48.66], [2.85, 1.84, 48.66], [3.35, -0.01, 47.76], [1.97, 11.6, 47.76], [1.27, -0.02, 46.52], [1.27, 1.5, 46.52], [3.35, -0.02, 45.25], [1.96, 11.61, 45.25], [1.27, -0.02, 43.99], [1.27, 1.5, 43.99], [3.35, -0.02, 42.73], [1.96, 11.61, 42.73], [1.27, -0.02, 41.46], [1.27, 1.5, 41.46], [3.35, -0.02, 40.2], [1.96, 11.61, 40.2], [1.27, -0.02, 38.93], [1.27, 1.5, 38.93], [3.36, -0.02, 37.66], [1.96, 11.61, 37.67], [1.28, -0.03, 36.39], [1.28, 1.48, 36.42], [3.31, 0.05, 35.13], [1.95, 11.63, 35.11], [3.85, 11.79, 48.66], [1.47, 11.95, 48.66], [1.96, 4.04, 47.76], [0.58, 3.51, 47.76], [4.05, 4.03, 46.52], [4.04, 5.54, 46.52], [1.97, 4.03, 45.25], [0.57, 3.52, 45.25], [4.05, 4.03, 43.99], [4.04, 5.54, 43.99], [1.97, 4.03, 42.73], [0.57, 3.52, 42.73], [4.05, 4.03, 41.46], [4.04, 5.54, 41.46], [1.97, 4.03, 40.2], [0.57, 3.52, 40.2], [4.05, 4.03, 38.93], [4.04, 5.54, 38.93], [1.96, 4.03, 37.67], [0.57, 3.52, 37.66], [4.04, 4.02, 36.37], [4.05, 5.54, 36.38], [1.95, 4.07, 35.1], [0.57, 3.44, 35.1], [2.47, 3.69, 48.66], [0.08, 3.86, 48.66], [3.35, 6.06, 47.76], [1.97, 5.53, 47.76], [1.27, 6.05, 46.52], [1.27, 7.57, 46.52], [3.35, 6.05, 45.25], [1.96, 5.54, 45.25], [1.27, 6.05, 43.99], [1.27, 7.57, 43.99], [3.35, 6.05, 42.73], [1.96, 5.54, 42.73], [1.27, 6.05, 41.46], [1.27, 7.57, 41.46], [3.35, 6.05, 40.2], [1.96, 5.54, 40.2], [1.27, 6.05, 38.93], [1.27, 7.57, 38.93], [3.35, 6.05, 37.66], [1.96, 5.54, 37.67], [1.28, 6.04, 36.41], [1.28, 7.54, 36.42], [3.3, 6.12, 35.13], [1.96, 5.56, 35.14], [3.85, 5.72, 48.66], [1.47, 5.88, 48.66]], "largest_force_eV_per_A": 0.091}, "notes_on_the_results": {"warnings": ["Alone, the slab of C has states deep in its gap, as a face that isn't fully reconstructed does. Its bare levels, the dipole and the work may therefore be far from a real surface's, and so may the line-up where the crystals hardly bond.", "The joined cell has next to no gap in r²SCAN, so the offsets depend on how the states there are filled.", "The joined cell has rearranged, moving an atom of Bi in BiSe₂ by 3.1 Å, and another search could end elsewhere.", "Alone, the slab of BiSe₂ has rearranged, moving an atom of Bi by 2.1 Å. Its bare levels are that slab's, and the work is measured against it.", "The method joins the film to the table's slab again only where under 0.5 J/m² of work is left, so this joined cell is the search's own, and may not be the lowest. A lower one would have a higher work, and could have another line-up and dipole.", "The comparison with measurements had each search's own bare slabs and joined cell, so it doesn't test a work that is found this way.", "The comparison with measurements had no search of the whole zone, and took every spin–orbit shift from r²SCAN, so it doesn't test how the edges of BiSe₂ are found here."], "why_null": "Values of bare_ionisation_energy_eV, bare_electron_affinity_eV, work_of_separation_J_per_m2 and interface_dipole_eV that aren't known to be sound are left out."}, "run_times": ["structure search with the learned potential PET-MAD and D3 (192 atoms): 709 s on 16 vCPUs (AMD EPYC).", "r²SCAN+rVV10 potentials and edges of a bulk crystal in our DFT code, 2 runs (2 to 12 atoms): 7 to 14 s each on 16 vCPUs (AMD EPYC).", "HSE06 band edges of a bulk crystal in our DFT code, 2 runs (2 to 12 atoms): 4 to 15 s each on 16 vCPUs (AMD EPYC).", "r²SCAN+rVV10 relaxation of a slab in our DFT code, 4 runs (48 to 192 atoms): 107 to 1,600 s each on 16 vCPUs (AMD EPYC).", "r²SCAN+rVV10 single point of a slab in our DFT code, 3 runs (48 to 192 atoms): 34 to 261 s each on 16 vCPUs (AMD EPYC, Intel Xeon).", "r²SCAN+rVV10 single point of the table's slab in our DFT code (48 atoms): 33 s on 16 vCPUs (AMD EPYC).", "HSE06 band edges of BiSe₂, at listed points and over the zone, in our DFT code (12 atoms): 23 s on 16 vCPUs (AMD EPYC).", "HSE06 band edges of BiSe₂ over the zone, without and with spin–orbit coupling, each started from r²SCAN, in our DFT code (12 atoms): 514 s on 16 vCPUs (Intel Xeon).", "HSE06 band edges of C, at listed points and over the zone, in our DFT code (2 atoms): 6 s on 16 vCPUs (AMD EPYC)."]}